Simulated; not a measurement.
{"material": "Pbcn ZnTa₂O₆(010) on Fm-3m Rb₂PtCl₆(100)", "family": "junctions of semiconductors and insulators", "design": {"substrate": "Rb2PtCl6", "film": "ZnTa2O6", "fit": 1}, "method": "Our DFT code. r²SCAN+rVV10 with PAW at 480 eV and a dipole correction, on two stoichiometric slabs that meet at one interface, in vacuum. A metal's slab is about 12 Å thick, and another's about 18 to 22 Å, or less in the densest crystals. The learned potential PET-MAD, with D3, thins the strained film, relaxes each slab's far face, and searches the placings of a few stored endings. It moves a magnetic metal, and some other magnets, only as a whole, and those thin as a usual metal does. For up to three pairs of endings, DFT then relaxes up to 6 Å on each side of the interface, with the rest of the film rigid, and the same atoms of each slab alone. The values are those of the pair with the highest work of separation less the cost of its two cuts, which is the potential's less what the bare slabs gain in DFT. Band edges are the unstrained bulk crystals' in HSE06, plus spin–orbit shifts from r²SCAN in VASP where an element is as heavy as Cu (in a magnet, only with Se, Br, Te or I). They are lined up by the atoms' potentials in each slab's middle, and followed to the interface along any field there. Where a metal's carriers enter r²SCAN's own bands, they are read just behind the relaxed atoms. The crystals were relaxed once beforehand in VASP's r²SCAN+rVV10, and PET-MAD ranked their faces.", "check_against_measurements": {"summary": "The valence offsets were compared with published measurements on 103 pairs, whatever face was measured, and the conduction offsets on 40, many of them derived from measured gaps. They were 0.91 and 0.93 eV off (root mean square). Half of the valence offsets were within 0.38 eV, but 19 missed by over 1 eV, and the worst by 3.9 eV. Sorted afterwards, those with a face that is said to be made neutral by a partly filled plane, or with a warning of a field, did no better than predicting no change, and those with a gap of over 6 eV were about 1.2 eV off. The work and the dipole are unchecked. About a fifth of the library was added after this comparison: most of its magnets, ordered alloys and semimetals, every crystal of over 24 atoms, and those with Pr, Nd or a noble gas.", "properties": {"valence offset": {"bar": "missed, with a mean error in a change of 0.92 eV, against a bar of 0.35 and 1.76 for predicting no change", "least_change_taken_as_resolved": "0.95 eV"}, "conduction offset": {"bar": "missed, with a mean error in a change of 0.70 eV, against a bar of 0.35 and 1.42 for predicting no change", "least_change_taken_as_resolved": "0.95 eV"}}}, "known_limit": "Our DFT code often warns that a k-mesh, which is shifted off Γ, lacks the crystal's symmetry. For 107 bulk crystals with that warning, the HSE06 gaps were within 0.1 eV of VASP's. Its effect on the slabs is untested.", "no_result": "The band edges of bulk ZnTa₂O₆ couldn't be calculated, so no DFT was run on the interface. The electrons did not reach self-consistency.", "run_times": ["r²SCAN+rVV10 potentials and edges of a bulk crystal in our DFT code, 2 runs (9 to 36 atoms): 16 to 17 s each on 16 vCPUs (Intel Xeon).", "HSE06 band edges of a bulk crystal in our DFT code (9 atoms): 9 s on 16 vCPUs (AMD EPYC).", "HSE06 band edges of a bulk crystal in our DFT code (36 atoms): 21 s on 60 vCPUs (AMD EPYC).", "structure search with the learned potential PET-MAD and D3 (144 atoms): 271 s on 16 vCPUs (Intel Xeon)."]}